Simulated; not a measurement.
{"formula": "Zn(NH3)2Cl2", "space_group": "Ima2", "property": "effective masses", "method": {"name": "r²SCAN+rVV10 without spin–orbit coupling or phonons, as the bare bands' conductivity masses, averaged over each edge's carriers at 300 K", "program": "The DFT code and BoltzTraP2 26.3.1", "known_error": "We have no test on crystals of molecules, whose masses depend strongly on the functional, and whose real carriers often hop as small polarons."}, "notes": ["A carrier's mass is the harmonic mean over directions.", "The distance to the next band is the least at one k-point, among the states within 0.1 eV of the edge.", "The remaining notes are on the crystal's structure and ground state.", "In a crystal of molecules, the gap in r²SCAN+rVV10 was typically 35 to 45% narrower than by G₀W₀ in our tests."], "structure": {"cell": {"a": 7.64, "b": 8.354, "c": 7.896}, "sites": [["Zn", "4b", 0.25, 0.1397, 0], ["N", "8c", 0.03, 0.2306, 0.4841], ["H", "8c", -0.0113, 0.1802, 0.5945], ["H", "8c", 0.0499, 0.1388, 0.4008], ["H", "8c", 0.0715, 0.7031, 0.4379], ["Cl", "4b", 0.25, 0.5174, 0.2609], ["Cl", "4b", 0.25, 0.5243, 0.7258]], "relaxed_in": "r²SCAN+rVV10", "starting_structure": "a guess, made by putting other elements into another crystal's structure, and relaxing or resizing it with learned potentials"}, "values": {"electron_mass_mₑ": 0.42, "electron_masses_by_direction_mₑ": {"along c": 0.41, "along b": 0.41, "along a": 0.42}, "electron_density_of_states_mass_mₑ": 0.41, "effective_density_of_conduction_states_at_300_K_per_cm3": 6.6e+18, "conduction_bottom_at": "Γ", "distance_to_the_next_conduction_band_eV": 1.56, "hole_mass_mₑ": 1.6, "hole_masses_by_direction_mₑ": {"along a": 0.72, "along b": 3.4, "along c": 5.1}, "hole_density_of_states_mass_mₑ": 2.1, "effective_density_of_valence_states_at_300_K_per_cm3": 7.6e+19, "valence_top_at": "Γ", "distance_to_the_next_valence_band_eV": 0.15}, "ground_state": {"method": "r²SCAN+rVV10", "program": "dft", "energy_above_hull_meV_per_atom": 0, "magnetic_order": "none"}, "run_times": {"this_property": ["r²SCAN+rVV10 single point with band energies, 6 runs (22 atoms, 45 k-points): from 7 s (bands at 27 k-points) to 39 s (bands at 320 k-points) on 16 vCPUs (Intel Xeon), summing to 2.2 min.", "BoltzTraP2, band interpolation and Boltzmann transport (22 atoms, 6 bands, 356 irreducible k-points): 12 s on 4 vCPUs (Intel Xeon).", "Together these used 37 vCPU-minutes."]}}